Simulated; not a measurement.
{"formula": "La3Ni8Au", "space_group": "R3m", "property": "plasma frequency and Fermi velocity", "method": {"name": "r²SCAN", "program": "The DFT code and BoltzTraP2 26.3.1", "known_error": "In our tests on 28 metals, its plasma frequencies missed the measured ones by 13% in the median and were mostly too high, most of all in the magnets Fe and FeSn, at 1.7 and 2.6 times the measured."}, "notes": ["BoltzTraP2 interpolated the bands from 290 irreducible k-points. The sums over the Fermi surface are at 300 K, without spin–orbit coupling. The plasma frequency is Drude's, unscreened. All electrons are taken to have one mean free path λ, which isn't calculated. Correlations that make electrons heavier are left out.", "These are the figures of the magnetic order that is given, and can change much with that order."], "caution": "The crystal's structure or ground state is in some doubt; see the notes after the results.", "structure": {"cell": {"a": 5.058, "c": 25.118}, "sites": [["La", "3a", 0, 0, 0], ["La", "3a", 0, 0, 0.1285], ["La", "3a", 0, 0, 0.5145], ["Ni", "3a", 0, 0, 0.3179], ["Ni", "3a", 0, 0, 0.8187], ["Ni", "9b", 0.1686, 0.8314, 0.4001], ["Ni", "9b", 0.1679, 0.8321, 0.9028], ["Au", "3a", 0, 0, 0.6348]], "relaxed_in": "r²SCAN", "starting_structure": "a guess, made by putting other elements into a known structure and scaling its cell"}, "values": {"plasma_frequency_eV": 1.83, "rms_fermi_velocity_1e5_m_per_s": 1.94, "resistivity_times_mean_free_path_1e-16_ohm_m2": 29.9, "lowest_plasma_frequency_eV": 1.68, "highest_plasma_frequency_eV": 1.9, "resistivity_times_mean_free_path_along_best_axis_1e-16_ohm_m2": 27.5, "resistivity_times_mean_free_path_along_worst_axis_1e-16_ohm_m2": 36.3, "spin_polarisation_of_current_percent": -25}, "ground_state": {"method": "r²SCAN", "program": "dft", "energy_above_hull_meV_per_atom": 80, "magnetic_order": "ferromagnetic", "kind_of_order_is_decided_in_this_method": false}, "notes_on_the_results": {"notes": ["The plasma frequency is 1.90 eV in the ab plane and 1.68 along c, with a root mean square of 1.83.", "The resistivity times λ is 27.5 × 10⁻¹⁶ Ω m² in the ab plane and 36.3 along c, with a harmonic mean of 29.9.", "The mean plasma frequency is 1.12 eV for the majority spin and 1.45 eV for the minority spin, which add in squares. In these sums the two spins have 0.22 and 0.31 states per eV and atom, with root-mean-square velocities of 1.83 and 2.01 × 10⁵ m/s. With one relaxation time, the current's spin polarisation is 25%, in favour of the minority spin.", "The remaining notes are on the crystal's structure and ground state.", "DFT often gives a metal weak moments that the real one lacks, so this one's may not be real."]}, "run_times": {"this_property": ["r²SCAN single point with band energies, 5 runs (12 atoms, 500 k-points, spin-polarised): from 78 s (bands at 58 k-points) to 2.4 min (bands at 320 k-points) on 16 vCPUs (Intel Xeon), summing to 9.6 min.", "BoltzTraP2, band interpolation and Boltzmann transport, 3 runs (12 atoms, 22 bands): from 7 s (58 irreducible k-points) to 8 s (290 irreducible k-points) on 4 vCPUs (AMD EPYC), summing to 22 s.", "Together these used 2.6 vCPU-hours."]}}